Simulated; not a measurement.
{"material": "Cmcm FeAl₆(001) on R-3m NaN₃(11-20)", "family": "metals on semiconductors and insulators", "design": {"substrate": "NaN3", "film": "FeAl6", "fit": 1}, "method": "One abrupt interface between two stoichiometric slabs in vacuum, at 0 K, with the film strained to the substrate. Indices are on the axes of each space group's standard setting. Each crystal was relaxed beforehand in r²SCAN+rVV10 in VASP. The learned potential PET-MAD ranked its faces and endings, and with D3 chose the arrangement, and but for magnetic metals and some other magnets set the film's thinning and inner displacements and each slab's far face, which DFT holds as they are. r²SCAN+rVV10 in our DFT code (PAW, 480 eV, dipole correction) relaxed up to 6 Å on each side of the interface, and the same atoms of each slab alone, for up to three pairs of endings. The values are those of the pair with the highest work of separation less the cost of its two cuts, which is the potential's less what the bare slabs gain in DFT. Band edges are those of the unstrained bulk crystals in HSE06, plus any spin–orbit shift from r²SCAN in VASP, lined up by the atoms' potentials in each slab's middle, and followed to the interface along any field there.", "check_against_measurements": {"summary": "The barriers were compared with published measurements on 249 pairs, whatever face was measured and with a pair's two barriers related by its measured gap, and were 0.45 eV off for electrons and 0.53 for holes (root mean square), with the largest misses on wide gaps. Their differences between two substrates under one metal beat predicting none, though for electrons only narrowly without the gaps of over 5 eV, but those between two metals on one substrate didn't: they were 0.44 eV off against 0.38, though 70% of those measured at 0.2 eV or more had the right sign. The works were compared with those of 62 pairs, mostly from liquid drops on ceramics or glass and then raised by 28% (the median by which the solid metals' calculated surface energies exceed their liquids' measured surface tensions), and were 0.76 J/m² too high on average, most of all on nitrides, SiC and diamond, and their differences were worse than predicting none (1.04 against 0.54 J/m²). The dipole is unchecked. Where two metals' barriers were calculated to differ by 0.65 eV or more, the measured difference was typically a third of that, so a ranking of metals is the calculation's, and may not hold in real contacts. The 25 electron barriers that were calculated at 0.6 eV or less, with 1.5 eV or more for holes, were 0.5 eV too low on average. About a fifth of the library was added after this comparison: most of its magnets, ordered alloys and semimetals, every crystal of over 24 atoms, and those with Pr, Nd or a noble gas. Eleven electron barriers with those metals, seven of them Cr's, were then 0.77 eV off, or 0.43 without Cr on BN, which was 2.2 eV too low. Three more were stopped unfinished.", "properties": {"electron barrier": {"bar": "missed, with an error in a change of substrate of 0.63 eV, against a bar of 0.40 and 1.31 for predicting no change", "least_change_taken_as_resolved": "0.65 eV"}, "hole barrier": {"bar": "missed, with an error in a change of substrate of 0.80 eV, against a bar of 0.40 and 1.71 for predicting no change", "least_change_taken_as_resolved": "0.8 eV"}}, "failed": {"a barrier's change between two metals on one substrate": "an error of 0.44 eV, against a bar of 0.40 and 0.38 for predicting no change", "work of separation": "an error in a change of 1.04 J/m², against a bar of 0.45 and 0.54 for predicting no change"}}, "known_limit": "Against measurements of liquid metals on crystals with a gap, this method's works of separation did worse than predicting no change. They are those of ideal, clean faces, and can be many times the measured ones, above all on diamond, SiC and nitrides. Our DFT code often warns that a k-mesh, which is shifted off Γ, lacks the crystal's symmetry. For 107 bulk crystals with that warning, the HSE06 gaps were within 0.1 eV of VASP's. Its effect on the slabs is untested.", "warnings": ["Nothing tests how far the two crystals would react in time, or whether this interface could be grown. Other faces, endings or oxygen contents can give very different values."], "caution": "Some of these results are doubtful; see the notes after them.", "substrate": {"formula": "NaN3", "space_group": "R-3m", "lattice_lengths_A": [3.551, 3.551, 15.253], "face": "(11-20)", "cells_in_the_ending": 1, "outer_planes_before_relaxing": "NaN₃, NaN₃ at 1.8 Å", "on_the_relaxed_bare_face": "each element's outermost atom lies at a depth of 0.0 Å for N and 0.2 Å for Na", "hse06_gap_eV": 5.24, "r2scan_rvv10_gap_without_spin_orbit_coupling_eV": 4.34, "spin_orbit_coupling_included": false, "bare_ionisation_energy_eV": 5.93, "bare_electron_affinity_eV": 0.69}, "film": {"formula": "FeAl6", "space_group": "Cmcm", "lattice_lengths_A": [7.368, 6.39, 8.665], "face": "(001)", "cells_in_the_ending": 1, "outer_planes_before_relaxing": "Al, FeAl₂ at 1.3 Å, Al at 2.6 Å", "on_the_relaxed_bare_face": "each element's outermost atom lies at a depth of 0.0 Å for Al and 2.0 Å for Fe", "note": "The lattice lengths are the unstrained crystal's, and the bare levels the strained film's.", "bare_work_function_eV": 4.27}, "fit": "4 cells of FeAl₆(001) on 3 of NaN₃(11-20), with [1-10] along [4-40-1], in 93.8 Å² and 216 atoms; the film is strained by +1.0% and −1.4% in the plane and +0.1% along its normal", "values": {"electron_barrier_eV": 1.93, "hole_barrier_eV": 3.31, "work_of_separation_J_per_m2": 0.6, "shortest_distance_across_A": 1.93, "interface_dipole_eV": 1.65}, "standard_errors": {}, "definitions": {"electron_barrier_eV": "The substrate's conduction edge less the Fermi level.", "hole_barrier_eV": "The Fermi level less the substrate's valence edge.", "work_of_separation_J_per_m2": "The energy to part the interface into two relaxed slabs, with the film still strained.", "shortest_distance_across_A": "The shortest distance between an atom of the substrate and one of the film.", "interface_dipole_eV": "How far joining raises the film's levels against the substrate's, from where a common vacuum level puts them."}, "search": ["the learned potential PET-MAD, with D3's dispersion, relaxed 30 placings of 3 pairs of endings, and has a work of separation of 0.77 J/m² for this one", "NaN₃ ends, before relaxing and in one cell of its face, in NaN₃, NaN₃ at 1.8 Å", "FeAl₆ ends, before relaxing and in one cell of its face, in Al, FeAl₂ at 1.3 Å, Al at 2.6 Å"], "other_endings": ["in the same DFT with FeAl₆ ending in Al, Al₂ at 0.9 Å, Al at 1.7 Å, which ranks 0.09 J/m² behind: electron barrier 1.76 eV, hole barrier 3.48 eV, dipole +1.85 eV and work of separation 0.56 J/m², with a bare work function of 4.29 eV for FeAl₆ and Al–N nearest across (its joined cell's furthest atom, of N, moved 1.70 Å; less sure, for a rearranged joined cell)", "in the same DFT with FeAl₆ ending in Al₂, Al at 0.9 Å, FeAl₂ at 2.2 Å, which ranks 0.21 J/m² behind: electron barrier 1.96 eV, hole barrier 3.27 eV, dipole +1.98 eV and work of separation 0.39 J/m², with a bare work function of 4.63 eV for FeAl₆ and Al–N nearest across (its joined cell's furthest atom, of N, moved 1.54 Å; less sure, for a rearranged joined cell)"], "bonding": "shortest distance across 1.93 Å (Al–N, the film's atom first); contacts within 1.17 times their covalent radii and 0.7 Å of both atoms' shortest: Al–N 3.2 per nm² at 1.93–2.07 Å, Al–Na 3.2 per nm² at 3.19–3.32 Å, Fe–Na 1.1 per nm² at 3.29 Å", "structure": {"cell_A": [[-7.783, 5.705, 0.0], [-8.663, -5.705, 0.0], [0.0, 0.0, 46.08]], "symbols": "Na N N N Na N N N Na N N N Na N N N Na N N N Na N N N Na N N N Na N N N Na N N N Na N N N Na N N N Na N N N Na N N N Na N N N Na N N N Na N N N Na N N N Na N N N Na N N N Na N N N Na N N N Na N N N Na N N N Na N N N Na N N N Na N N N Na N N N Na N N N Na N N N Na N N N Na N N N Na N N N Na N N N Al Al Al Fe Al Al Al Al Al Al Fe Al Al Al Al Al Al Fe Al Al Al Al Al Al Fe Al Al Al Al Al Al Fe Al Al Al Al Al Al Fe Al Al Al Al Al Al Fe Al Al Al Al Al Al Fe Al Al Al Al Al Al Fe Al Al Al Al Al Al Fe Al Al Al Al Al Al Fe Al Al Al Al Al Al Fe Al Al Al", "substrate_atoms": 132, "positions_from_the_learned_potential_A": [[-5.51, -0.02, 7.18], [-9.42, 2.84, 7.01], [-8.42, 3.45, 7.03], [-10.42, 2.23, 6.99], [-4.36, -2.86, 8.71], [-2.76, -0.01, 8.83], [-7.18, 0.48, 8.85], [-3.82, -0.5, 8.82], [-5.49, -0.0, 10.61], [-9.38, 2.85, 10.57], [-8.3, 3.29, 10.59], [-10.47, 2.41, 10.56], [-12.11, 2.85, 12.38], [-2.74, -0.0, 12.38], [-7.13, 0.44, 12.38], [-3.83, -0.44, 12.38], [-5.48, -0.0, 14.15], [-9.37, 2.85, 14.15], [-8.28, 3.29, 14.15], [-10.47, 2.41, 14.15], [-12.11, 2.85, 15.93], [-2.74, -0.0, 15.93], [-7.13, 0.44, 15.93], [-3.83, -0.44, 15.93], [-5.48, -0.0, 17.7], [-9.37, 2.85, 17.7], [-8.28, 3.29, 17.7], [-10.47, 2.41, 17.7], [-12.11, 2.85, 19.48], [-2.74, -0.0, 19.48], [-7.13, 0.44, 19.48], [-3.83, -0.44, 19.48], [-5.48, 0.02, 21.29], [-9.36, 2.85, 21.24], [-8.28, 3.29, 21.26], [-10.45, 2.42, 21.23], [-4.27, -2.79, 22.9], [-2.77, 0.08, 23.26], [-7.12, 0.39, 23.23], [-3.87, -0.32, 23.29], [-11.0, -0.17, 24.68], [-9.32, 2.92, 24.7], [-8.26, 3.35, 24.68], [-10.45, 2.49, 24.7], [-0.03, -0.02, 7.18], [-3.94, 2.84, 7.01], [-11.6, -2.25, 7.03], [-4.94, 2.23, 6.99], [-6.66, 2.84, 8.71], [-13.72, -0.01, 8.83], [-1.7, 0.48, 8.85], [-14.79, -0.5, 8.82], [-7.79, 5.7, 10.61], [-3.9, 2.85, 10.57], [-11.48, -2.41, 10.59], [-4.99, 2.41, 10.56], [-6.63, 2.85, 12.38], [-13.71, -0.0, 12.38], [-1.65, 0.44, 12.38], [-14.8, -0.44, 12.38], [-7.78, 5.7, 14.15], [-3.89, 2.85, 14.15], [-11.46, -2.41, 14.15], [-4.98, 2.41, 14.15], [-6.63, 2.85, 15.93], [-13.71, -0.0, 15.93], [-1.65, 0.44, 15.93], [-14.8, -0.44, 15.93], [-7.78, 5.7, 17.7], [-3.89, 2.85, 17.7], [-11.46, -2.41, 17.7], [-4.98, 2.41, 17.7], [-6.63, 2.85, 19.48], [-13.71, -0.0, 19.48], [-1.65, 0.44, 19.48], [-14.8, -0.44, 19.48], [-0.02, -0.0, 21.26], [-12.54, -2.85, 21.29], [-11.45, -2.41, 21.26], [-4.96, 2.41, 21.33], [-6.65, 2.84, 22.94], [-13.72, 0.03, 23.08], [-1.66, 0.47, 23.24], [-14.79, -0.44, 23.09], [-5.57, 0.09, 25.12], [-4.28, 2.98, 24.77], [-11.87, -2.47, 24.46], [-5.42, 2.72, 25.07], [-10.99, -0.02, 7.18], [-7.12, -2.87, 7.01], [-6.12, -2.25, 7.03], [-8.12, -3.48, 6.99], [-9.84, -2.86, 8.71], [-8.24, -0.01, 8.83], [-12.66, 0.48, 8.85], [-9.3, -0.5, 8.82], [-10.97, -0.0, 10.61], [-7.08, -2.85, 10.57], [-6.0, -2.41, 10.59], [-8.17, -3.3, 10.56], [-9.81, -2.85, 12.38], [-8.22, -0.0, 12.38], [-12.61, 0.44, 12.38], [-9.32, -0.44, 12.38], [-10.96, -0.0, 14.15], [-7.07, -2.85, 14.15], [-5.98, -2.41, 14.15], [-8.17, -3.29, 14.15], [-9.81, -2.85, 15.93], [-8.22, -0.0, 15.93], [-12.61, 0.44, 15.93], [-9.32, -0.44, 15.93], [-10.96, -0.0, 17.7], [-7.07, -2.85, 17.7], [-5.98, -2.41, 17.7], [-8.17, -3.29, 17.7], [-9.81, -2.85, 19.48], [-8.22, -0.0, 19.48], [-12.61, 0.44, 19.48], [-9.32, -0.44, 19.48], [-10.95, 0.0, 21.22], [-7.08, -2.84, 21.32], [-6.01, -2.37, 21.34], [-8.16, -3.31, 21.29], [-9.81, -2.87, 23.01], [-8.2, -0.06, 23.15], [-12.64, 0.5, 23.07], [-9.28, -0.51, 23.08], [-8.62, -5.58, 24.92], [-6.42, -3.1, 25.02], [-5.29, -2.75, 25.19], [-7.51, -3.39, 24.77], [-12.31, -2.45, 39.0], [-3.19, -1.54, 39.09], [-2.61, 0.89, 38.37], [-9.26, -4.37, 36.84], [-4.51, -0.91, 36.73], [-5.07, 1.7, 37.06], [-2.58, 0.86, 35.65], [-2.92, -1.69, 34.72], [-4.04, 2.92, 34.71], [-4.37, 0.4, 33.87], [-6.33, -0.06, 32.55], [-11.08, -3.53, 32.55], [-1.86, -0.4, 32.55], [-4.4, 0.4, 31.23], [-12.55, -2.77, 30.42], [-3.08, -1.77, 30.44], [-2.48, 0.76, 29.62], [-9.25, -4.51, 28.32], [-4.42, -1.03, 28.17], [-4.91, 1.53, 28.36], [-2.53, 0.74, 26.98], [-6.04, -1.03, 39.0], [-13.36, -0.12, 39.09], [-12.77, 2.32, 38.37], [-10.76, 2.76, 36.84], [-14.68, 0.51, 36.73], [-7.45, -2.58, 37.06], [-12.75, 2.29, 35.65], [-13.08, -0.26, 34.72], [-6.42, -1.36, 34.71], [-6.76, -3.88, 33.87], [-8.72, -4.34, 32.55], [-4.8, -2.1, 32.55], [-12.03, 1.03, 32.55], [-6.7, -3.87, 31.22], [-6.28, -1.39, 30.36], [-13.15, -0.27, 30.36], [-12.86, 2.15, 29.1], [-10.71, 2.68, 28.39], [-14.75, 0.24, 28.1], [-7.53, -2.72, 28.25], [-11.52, 2.71, 26.29], [-8.42, -5.3, 39.0], [-7.08, 1.31, 39.09], [-6.5, 3.74, 38.37], [-13.15, -1.52, 36.84], [-8.41, 1.94, 36.73], [-8.96, 4.55, 37.06], [-6.47, 3.72, 35.65], [-6.81, 1.17, 34.72], [-0.15, 0.07, 34.71], [-8.26, 3.25, 33.87], [-10.22, 2.79, 32.55], [-14.97, -0.67, 32.55], [-5.75, 2.46, 32.55], [-8.32, 3.23, 31.18], [-8.64, -5.65, 30.39], [-6.9, 1.11, 30.4], [-6.4, 3.6, 29.53], [-13.07, -1.62, 28.36], [-8.36, 1.83, 28.15], [-8.92, 4.42, 28.22], [-6.07, 3.38, 26.84], [-9.93, 1.83, 39.0], [-9.47, -2.97, 39.09], [-8.88, -0.54, 38.37], [-6.87, -0.09, 36.84], [-10.79, -2.34, 36.73], [-11.34, 0.27, 37.06], [-8.86, -0.56, 35.65], [-9.19, -3.11, 34.72], [-10.31, 1.5, 34.71], [-10.65, -1.03, 33.87], [-12.61, -1.48, 32.55], [-8.69, 0.75, 32.55], [-8.13, -1.82, 32.55], [-10.65, -1.04, 31.24], [-10.3, 1.46, 30.41], [-9.26, -3.17, 30.4], [-8.8, -0.62, 29.55], [-6.82, -0.2, 28.32], [-10.73, -2.45, 28.1], [-11.24, 0.19, 28.07], [-8.72, -0.61, 26.92]], "relaxed_positions_A": [[-5.51, -0.02, 7.18], [-9.42, 2.84, 7.01], [-8.42, 3.45, 7.03], [-10.42, 2.23, 6.99], [-4.36, -2.86, 8.71], [-2.76, -0.01, 8.83], [-7.18, 0.48, 8.85], [-3.82, -0.5, 8.82], [-5.49, -0.0, 10.61], [-9.38, 2.85, 10.57], [-8.3, 3.29, 10.59], [-10.47, 2.41, 10.56], [-12.11, 2.85, 12.38], [-2.74, 0.0, 12.38], [-7.13, 0.44, 12.38], [-3.83, -0.44, 12.38], [-5.48, 0.0, 14.15], [-9.37, 2.85, 14.15], [-8.28, 3.29, 14.15], [-10.47, 2.41, 14.15], [-12.11, 2.85, 15.93], [-2.74, 0.0, 15.93], [-7.13, 0.44, 15.93], [-3.83, -0.44, 15.93], [-5.48, 0.0, 17.7], [-9.37, 2.85, 17.7], [-8.28, 3.29, 17.7], [-10.47, 2.41, 17.7], [-12.11, 2.85, 19.48], [-2.74, 0.0, 19.48], [-7.13, 0.44, 19.48], [-3.83, -0.44, 19.48], [-5.48, 0.02, 21.33], [-9.38, 2.85, 21.22], [-8.28, 3.28, 21.21], [-10.47, 2.42, 21.23], [-4.33, -2.79, 22.93], [-2.76, 0.06, 23.15], [-7.12, 0.37, 23.18], [-3.86, -0.35, 23.18], [-11.01, -0.19, 24.76], [-9.48, 2.89, 24.6], [-8.44, 3.38, 24.53], [-10.56, 2.4, 24.7], [-0.03, -0.02, 7.18], [-3.94, 2.84, 7.01], [-11.6, -2.25, 7.03], [-4.94, 2.23, 6.99], [-6.66, 2.84, 8.71], [-13.72, -0.01, 8.83], [-1.7, 0.48, 8.85], [-14.79, -0.5, 8.82], [-7.79, 5.7, 10.61], [-3.9, 2.85, 10.57], [-11.48, -2.41, 10.59], [-4.99, 2.41, 10.56], [-6.63, 2.85, 12.38], [-13.71, 0.0, 12.38], [-1.65, 0.44, 12.38], [-14.8, -0.44, 12.38], [-7.78, 5.7, 14.15], [-3.89, 2.85, 14.15], [-11.46, -2.41, 14.15], [-4.98, 2.41, 14.15], [-6.63, 2.85, 15.93], [-13.71, 0.0, 15.93], [-1.65, 0.44, 15.93], [-14.8, -0.44, 15.93], [-7.78, 5.7, 17.7], [-3.89, 2.85, 17.7], [-11.46, -2.41, 17.7], [-4.98, 2.41, 17.7], [-6.63, 2.85, 19.48], [-13.71, 0.0, 19.48], [-1.65, 0.44, 19.48], [-14.8, -0.44, 19.48], [-0.03, 0.0, 21.31], [-12.54, -2.85, 21.27], [-11.45, -2.42, 21.24], [-4.97, 2.42, 21.31], [-6.68, 2.83, 22.98], [-13.74, 0.02, 23.04], [-1.66, 0.47, 23.14], [-14.8, -0.48, 23.07], [-5.64, 0.13, 25.25], [-4.38, 3.0, 24.7], [-11.97, -2.42, 24.37], [-5.48, 2.71, 25.08], [-10.99, -0.02, 7.18], [-7.12, -2.87, 7.01], [-6.12, -2.25, 7.03], [-8.12, -3.48, 6.99], [-9.84, -2.86, 8.71], [-8.24, -0.01, 8.83], [-12.66, 0.48, 8.85], [-9.3, -0.5, 8.82], [-10.97, -0.0, 10.61], [-7.08, -2.85, 10.57], [-6.0, -2.41, 10.59], [-8.17, -3.3, 10.56], [-9.81, -2.85, 12.38], [-8.22, 0.0, 12.38], [-12.61, 0.44, 12.38], [-9.32, -0.44, 12.38], [-10.96, 0.0, 14.15], [-7.07, -2.85, 14.15], [-5.98, -2.41, 14.15], [-8.17, -3.29, 14.15], [-9.81, -2.85, 15.93], [-8.22, 0.0, 15.93], [-12.61, 0.44, 15.93], [-9.32, -0.44, 15.93], [-10.96, 0.0, 17.7], [-7.07, -2.85, 17.7], [-5.98, -2.41, 17.7], [-8.17, -3.29, 17.7], [-9.81, -2.85, 19.48], [-8.22, 0.0, 19.48], [-12.61, 0.44, 19.48], [-9.32, -0.44, 19.48], [-10.97, -0.01, 21.27], [-7.1, -2.84, 21.28], [-6.02, -2.38, 21.29], [-8.18, -3.3, 21.27], [-9.79, -2.87, 23.17], [-8.22, -0.05, 23.08], [-12.67, 0.51, 23.03], [-9.31, -0.47, 23.01], [-8.64, -5.59, 25.01], [-6.48, -3.11, 24.88], [-5.38, -2.8, 25.23], [-7.54, -3.36, 24.52], [-12.25, -2.45, 39.02], [-3.13, -1.54, 39.12], [-2.54, 0.89, 38.4], [-9.2, -4.37, 36.87], [-4.45, -0.91, 36.75], [-5.0, 1.7, 37.09], [-2.52, 0.87, 35.68], [-2.85, -1.68, 34.75], [-3.97, 2.93, 34.74], [-4.31, 0.4, 33.9], [-6.27, -0.05, 32.58], [-11.02, -3.52, 32.58], [-1.79, -0.39, 32.58], [-4.33, 0.41, 31.25], [-12.46, -2.77, 30.4], [-3.03, -1.76, 30.41], [-2.47, 0.74, 29.55], [-9.21, -4.52, 28.29], [-4.42, -1.03, 28.16], [-4.91, 1.54, 28.32], [-2.53, 0.76, 26.92], [-5.97, -1.02, 39.02], [-13.29, -0.11, 39.12], [-12.71, 2.32, 38.4], [-10.7, 2.77, 36.87], [-14.62, 0.52, 36.75], [-7.39, -2.58, 37.09], [-12.69, 2.29, 35.68], [-13.02, -0.26, 34.75], [-6.36, -1.35, 34.74], [-6.69, -3.88, 33.9], [-8.66, -4.33, 32.58], [-4.74, -2.1, 32.58], [-11.96, 1.03, 32.58], [-6.65, -3.87, 31.24], [-6.23, -1.38, 30.38], [-13.08, -0.27, 30.37], [-12.8, 2.15, 29.16], [-10.65, 2.68, 28.35], [-14.69, 0.26, 28.08], [-7.45, -2.74, 28.24], [-11.61, 2.66, 26.33], [-8.36, -5.3, 39.02], [-7.02, 1.31, 39.12], [-6.43, 3.75, 38.4], [-13.09, -1.51, 36.87], [-8.34, 1.94, 36.75], [-8.9, 4.55, 37.09], [-6.41, 3.72, 35.68], [-6.74, 1.17, 34.75], [-0.08, 0.08, 34.74], [-8.2, 3.25, 33.9], [-10.16, 2.8, 32.58], [-14.91, -0.67, 32.58], [-5.68, 2.46, 32.58], [-8.24, 3.25, 31.23], [-8.61, -5.65, 30.38], [-6.87, 1.1, 30.4], [-6.32, 3.62, 29.59], [-13.03, -1.63, 28.35], [-8.31, 1.81, 28.08], [-8.84, 4.41, 28.14], [-6.14, 3.42, 26.9], [-9.87, 1.83, 39.02], [-9.4, -2.96, 39.12], [-8.82, -0.53, 38.4], [-6.81, -0.09, 36.87], [-10.73, -2.33, 36.75], [-11.28, 0.27, 37.09], [-8.8, -0.56, 35.68], [-9.13, -3.11, 34.75], [-10.25, 1.5, 34.74], [-10.59, -1.02, 33.9], [-12.55, -1.48, 32.58], [-8.63, 0.76, 32.58], [-8.07, -1.82, 32.58], [-10.56, -1.02, 31.28], [-10.22, 1.46, 30.38], [-9.23, -3.17, 30.39], [-8.79, -0.64, 29.5], [-6.79, -0.19, 28.32], [-10.69, -2.46, 28.06], [-11.23, 0.17, 28.06], [-8.66, -0.67, 26.87]], "largest_force_eV_per_A": 0.045}, "notes_on_the_results": {"warnings": ["The joined cell has rearranged, moving an atom of Al in FeAl₆ by 1.3 Å, and another search could end elsewhere.", "Alone, the slab of FeAl₆ has rearranged, moving an atom of Al by 2.7 Å. Its bare levels are that slab's, and the work is measured against it."]}, "run_times": ["structure search with the learned potential PET-MAD and D3 (216 atoms): 885 s on 16 vCPUs (AMD EPYC).", "r²SCAN+rVV10 potentials and edges of a bulk crystal in our DFT code (4 atoms): 3 s on 16 vCPUs (AMD EPYC).", "HSE06 band edges of a bulk crystal in our DFT code (4 atoms): 7 s on 16 vCPUs (AMD EPYC).", "r²SCAN+rVV10 relaxation of a slab in our DFT code, 7 runs (84 to 216 atoms): 82 to 1,483 s each on 16 vCPUs (Intel Xeon).", "r²SCAN+rVV10 single point of a slab in our DFT code, 7 runs (84 to 216 atoms): 44 to 574 s each on 16 vCPUs (AMD EPYC, Intel Xeon)."]}